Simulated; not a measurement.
{"series": "Adsorption of Ti(OiPr)4 on hydroxylated amorphous oxides", "what_changes": "the oxide", "about": "These values are gathered from the members' own records, and the series may have further members that aren't given here. A pair of members is compared in the methods that have both. The methods disagree on it if two put it in opposite orders, each by more than any stated margin, and it's otherwise too close to tell if one is within that margin. Signs are counted likewise. A percentage is null where the mean size is within the margin. Agreement between methods doesn't show that they're right.", "quantities": [{"quantity": "adsorption energy, in eV", "methods_and_checks": ["Plane-wave PAW DFT, with one adsorbate in a periodic slab's cell. A learned potential proposed the poses, r²SCAN+rVV10 relaxed the best, and the other functionals took its lowest structure, which they relaxed again on metals and left as it was elsewhere, so another form may be lower in them. Each value is for the lowest structure found in which the adsorbate stays whole, counted from the clean slab and the free adsorbate, and is negative for binding. A member that reacted in every start, or in effect in its lowest structure, is missing. Reactions weren't searched for and no barrier was calculated, so a member with no remark on a lower product may be only metastable too. Members can also differ in their cell, as each one's coverage shows, and unlike surfaces in their slab's thickness and in how fully they're ended."], "members": [{"member": "amorphous Al₂O₃ with 7.2 OH per nm²", "note": "0.5 per nm²; O bonded to the surface's Al at 1.84 Å, with 3 Al–O bonds of the slab opened; counted from a metastable form of the clean slab; its class is unchecked against measurements", "r²SCAN+rVV10": -2.17, "rev-vdW-DF2": -1.72, "RPBE-D3": -1.74, "HSE06-D3": -2.16, "ωB97M-V": -2.27}, {"member": "amorphous InGaZnO₄ with 6.9 OH per nm²", "note": "0.4 per nm²; Ti bonded to the surface's O at 1.88 Å, hydrogen-bonded, with 1 Ti–O bond much stretched, with 1 Ga–O bond of the slab opened; counted from a metastable form of the clean slab; its class is unchecked against measurements; its own record has a doubt", "r²SCAN+rVV10": -2.69, "rev-vdW-DF2": -2.29, "RPBE-D3": -2.36, "HSE06-D3": -2.6, "ωB97M-V": -2.71}, {"member": "amorphous HfO₂ with 6.7 OH per nm²", "note": "0.4 per nm²; O bonded to the surface's Hf at 2.17 Å, hydrogen-bonded, reaching below the outermost atoms; its class is unchecked against measurements", "r²SCAN+rVV10": -2.56, "rev-vdW-DF2": -1.99, "RPBE-D3": -1.88, "HSE06-D3": -2.6, "ωB97M-V": -2.64}], "agreement": {"margin": 0.05, "all methods": {"on_each_member's_sign": {"agree": 3, "disagree": 0}, "on_each_pair's_order": {"agree": 2, "disagree": 0, "too_close_to_tell": 1}}, "rev-vdW-DF2 against r²SCAN+rVV10": {"on_each_member's_sign": {"agree": 3, "disagree": 0}, "on_each_pair's_order": {"agree": 3, "disagree": 0}, "mean_difference": 0.473, "mean_absolute_difference_as_percent_of_the_mean_size": 19.1, "mean_absolute_difference_in_changes_between_members_as_percent_of_their_mean_size": 32.7}, "RPBE-D3 against r²SCAN+rVV10": {"on_each_member's_sign": {"agree": 3, "disagree": 0}, "on_each_pair's_order": {"agree": 3, "disagree": 0}, "mean_difference": 0.48, "mean_absolute_difference_as_percent_of_the_mean_size": 19.4, "mean_absolute_difference_in_changes_between_members_as_percent_of_their_mean_size": 67.3}, "HSE06-D3 against r²SCAN+rVV10": {"on_each_member's_sign": {"agree": 3, "disagree": 0}, "on_each_pair's_order": {"agree": 2, "disagree": 0, "too_close_to_tell": 1}, "mean_difference": 0.02, "mean_absolute_difference_as_percent_of_the_mean_size": 1.9, "mean_absolute_difference_in_changes_between_members_as_percent_of_their_mean_size": 25.0}, "ωB97M-V against r²SCAN+rVV10": {"on_each_member's_sign": {"agree": 3, "disagree": 0}, "on_each_pair's_order": {"agree": 3, "disagree": 0}, "mean_difference": -0.0667, "mean_absolute_difference_as_percent_of_the_mean_size": 2.7, "mean_absolute_difference_in_changes_between_members_as_percent_of_their_mean_size": 15.4}}}]}